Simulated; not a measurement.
{"formula": "NaTe6", "space_group": "C2/c", "property": "orbital make-up of the electronic states", "method": {"name": "r²SCAN+rVV10, with Löwdin's projections of the states", "program": "our DFT code", "known_error": "In our tests on 61 crystals, our DFT code and VASP agreed within 0.05 eV on a centre and 1 point on a share nine times in ten, but another choice of orbitals often changes a share by 10 to 60% of itself, and typically moves a centre by 0.1 eV, or by 0.3 for an early metal's d and 0.7 for a metal's p."}, "notes": ["Our DFT code projects the states on free atoms' orbitals, made orthogonal by Löwdin's method, and our own script averages over energy, so counts and shares are approximate.", "A shell's centre is the mean energy of the middle 80% of its filled states, over all its element's atoms, and its marks are the means around their 10% and 90% points. Its count includes its share of the bonds, so a formally empty shell has one too.", "Energies are from the Fermi level, and states are counted down to −17 eV. A shell may have gaps between its marks, so its centre is a mean and needn't be a level. Weight in a distant band can pull a mark far out, and the centre too.", "Densities of states are of both spins, and are converged to about 5%, except beside narrow peaks and in dips. Those at the Fermi level are averaged over about 0.1 eV, so beside a steep edge they take in its tail.", "The rest of the states lies in shells that aren't named, such as most elements' outer s, or in no orbital, as between the atoms. Most metals' empty p shells aren't projected on, so their neighbours' counts and shares take in part of that weight.", "These states are calculated without spin–orbit coupling, which would split Te 5p."], "values": {"filled_shells": {"Te 5s": {"electrons_per_atom": 1.9, "centre_eV": -11.37, "lower_mark_eV": -13.3, "upper_mark_eV": -7.1}, "Te 5p": {"electrons_per_atom": 4.1, "centre_eV": -3.03, "lower_mark_eV": -6.3, "upper_mark_eV": -0.9}}, "states_at_the_fermi_level_per_eV_per_atom": 0.13, "mean_states_per_eV_per_atom_in_ranges_from_the_fermi_level": {"−1.5 to 0 eV": 0.56, "−0.3 to 0 eV": 0.16, "0 to 0.3 eV": 0.12, "0 to 1.5 eV": 0.43}, "shares_at_the_fermi_level_percent": {"Te 5p": 91, "Te 5s": 5, "the rest": 4}, "states_at_the_fermi_level_per_eV_per_atom_of_its_element": {"Te 5s": 0.007, "Te 5p": 0.14}}, "structure": {"cell": {"a": 11.546, "b": 7.301, "c": 12.408, "beta": 117.18}, "sites": [["Na", "4e", 0, 0.1387, 0.25], ["Te", "8f", 0.0694, 0.2024, 0.544], ["Te", "8f", 0.1966, 0.4513, 0.0955], ["Te", "8f", 0.2006, 0.4892, 0.8454]], "relaxed_in": "r²SCAN+rVV10", "starting_structure": "a guess, made by putting other elements into another crystal's structure, and relaxing or resizing it with learned potentials"}, "ground_state": {"method": "r²SCAN+rVV10", "program": "our DFT code", "energy_above_hull_meV_per_atom": 62, "magnetic_order": "none"}, "notes_on_the_results": {"notes": ["Within 1.5 eV of the Fermi level the density of states, per eV and atom and averaged over about 0.1 eV, is highest (0.98) at −1.30 eV. Within 1.5 eV of the Fermi level it is lowest (0.12) at +0.15 eV."]}, "run_times": {"this_property": ["Our DFT code, r²SCAN+rVV10 single point with density of states (14 atoms, 6×6×6 k-mesh, 11×11×11 k-mesh for the density of states): 3.1 min on 16 vCPUs (Intel Xeon)."]}}